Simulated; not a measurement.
{"formula": "Co2PtSe4", "space_group": "Fd-3m", "property": "plasma frequency and Fermi velocity", "method": {"name": "r²SCAN", "program": "The DFT code and BoltzTraP2 26.3.1", "known_error": "In our tests on 28 metals, its plasma frequencies missed the measured ones by 13% in the median and were mostly too high, most of all in the magnets Fe and FeSn, at 1.7 and 2.6 times the measured."}, "notes": ["BoltzTraP2 interpolated the bands from 84 irreducible k-points. The sums over the Fermi surface are at 300 K, without spin–orbit coupling. The plasma frequency is Drude's, unscreened. All electrons are taken to have one mean free path λ, which isn't calculated. Correlations that make electrons heavier are left out."], "structure": {"origin_choice": 2, "cell": {"a": 10.036}, "sites": [["Co", "16c", 0, 0, 0], ["Pt", "8b", 0.375, 0.375, 0.375], ["Se", "32e", 0.2359, 0.2359, 0.2359]], "relaxed_in": "r²SCAN", "starting_structure": "a guess, made by putting other elements into a known structure and scaling its cell"}, "values": {"plasma_frequency_eV": 2.86, "rms_fermi_velocity_1e5_m_per_s": 3.7, "resistivity_times_mean_free_path_1e-16_ohm_m2": 24.4}, "ground_state": {"method": "r²SCAN", "program": "dft", "energy_above_hull_meV_per_atom": 61, "magnetic_order": "none"}, "notes_on_the_results": {"notes": ["On their own k-mesh, these sums have 0.41 states per eV and atom at the Fermi level."]}, "run_times": {"this_property": ["r²SCAN single point with band energies, 2 runs (14 atoms, 6×6×6 k-mesh): 33 s (bands at 20 k-points) and 44 s (bands at 45 k-points) on 4 vCPUs (Intel Xeon).", "r²SCAN single point with band energies, 3 runs (14 atoms, 6×6×6 k-mesh): from 19 s to 67 s (both of those: bands at 320 k-points) on 16 vCPUs, summing to 1.8 min.", "BoltzTraP2, band interpolation and Boltzmann transport, 3 runs (14 atoms, 6 bands): from 3 s (84 irreducible k-points) to 4 s (45 irreducible k-points) on 4 vCPUs (AMD EPYC), summing to 11 s.", "Together these used 35 vCPU-minutes."]}}